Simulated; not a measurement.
{"property": "energy of slip along a plane", "host": "WC", "host_structure": "WC-type", "slip": "slip by [0 0 0 1] on (0 1 -1 0)", "series": ["The slip by [0 0 0 1] on (0 1 -1 0) in WC-type crystals", "Slip in WC-type WC"], "definition": "It's the generalised stacking-fault energy: the excess over the perfect crystal, for each unit of area, as the crystal above a plane slips on that below. Its highest value is the unstable fault energy, and isn't a dislocation's Peierls barrier. On the straight path the atoms and the cell relax only along the normal. Its second half mirrors its first. On the free path they also relax sideways, at right angles to the vector. No atom relaxes along the vector, and the plane keeps its smallest cell, so a lower route may exist. This slip was chosen for its wide gap and short vector, and needn't be one that the crystal uses.", "method": "r²SCAN, with plane waves and PAW, in a leaning periodic cell of 18 atoms with no vacuum, and one slip plane in its 23 Å. The learned potential PET-MAD mapped 121 shifts, up to 1.0 Å to either side of the straight path, in each of 2 gaps between atomic planes, and chose the gap. Its lowest route gave the free path's starts. The plane waves faded out smoothly about a cutoff of 390 eV, with Gaussian smearing of 0.2 eV, and energies are taken to zero width. It was relaxed on 12×11×1 (generalised) k-points, and its energy is on 20×19×2 (generalised). The DFT code's search for lower electronic states ran on each final structure, and included magnetic ones. PBEsol, RPBE and LDA repeated the highest points as single points on r²SCAN's structures, at 390, 390 and 390 eV. The structures were scaled by 0.996 for PBEsol, 1.007 for RPBE and 0.991 for LDA, which brings the pure host to that functional's own volume. There is no spin–orbit coupling, and no vibration or temperature. Neighbours are listed out to 2.68 Å, or to 1.22 times the nearest one's distance if that is more.", "known_errors": "The energy of slip hasn't been checked against measurements. Cells half as long again moved six curves' tops by 0.3% on average. A search on a wider grid, with about four times the points, found no lower unbroken path for any of 20 curves drawn at random.", "geometry_r2SCAN": {"vector_in_the_printed_cells_ang": [-2.836, 0.0, 0.0], "its_length_ang": 2.836, "gap_between_the_atomic_planes_ang": 1.682}, "straight_path": {"highest_energy_mJ_per_m2": {"r2SCAN": 3077, "PBEsol": 3088, "RPBE": 2801, "LDA": 3140}, "agreement": "The methods agree on the sign. They span 339, or 11% of their mean size.", "its_share_of_the_vector": 0.5, "steepest_slope_r2SCAN_GPa": 39.07, "curve_r2SCAN": {"share_of_the_vector": [0.1, 0.2, 0.3, 0.4, 0.5], "energy_mJ_per_m2": [554, 1624, 2456, 2917, 3077], "restoring_stress_GPa": [34.37, 35.66, 22.0, 10.59, 0.0], "expansion_along_the_normal_ang": [0.04, 0.12, 0.2, 0.25, 0.26], "shortest_distance_across_the_plane_ang": ["W–C 2.08", "W–C 2.06", "W–C 2.06", "W–C 2.05", "W–C 2.05"]}, "at_the_highest_point_r2SCAN": {"on_the_coarser_mesh_mJ_per_m2": 3024, "nearest_inequivalent_atoms": [{"element": "W", "height_ang": -3.58, "neighbours_ang": "4 C at 2.196, 2 C at 2.210", "bader_charge_e": 1.45}, {"element": "C", "height_ang": -1.88, "neighbours_ang": "6 W at 2.207", "bader_charge_e": -1.52}, {"element": "W", "height_ang": -1.02, "neighbours_ang": "1 C at 2.049, 4 C at 2.206", "bader_charge_e": 1.43}, {"element": "C", "height_ang": 1.02, "neighbours_ang": "1 W at 2.049, 4 W at 2.159", "bader_charge_e": -1.54}, {"element": "W", "height_ang": 1.75, "neighbours_ang": "4 C at 2.159, 2 C at 2.197", "bader_charge_e": 1.63}, {"element": "C", "height_ang": 3.43, "neighbours_ang": "6 W at 2.198", "bader_charge_e": -1.46}], "cell_ang": [[2.836, 0.0, 0.0], [0.0, 2.913, 0.0], [-1.418, -1.456, 22.966]], "atoms_ang": ["C 1.418 0.000 0.846", "W 0.000 1.456 1.687", "C 1.418 1.456 3.368", "W 0.000 0.000 4.207", "C 1.418 0.000 5.888", "W 0.000 1.456 6.720", "C 1.418 1.456 8.415", "W 0.000 0.000 9.272", "C 0.000 0.000 11.321", "W 1.418 1.456 12.050", "C 0.000 1.456 13.727", "W 1.418 0.000 14.565", "C 0.000 0.000 16.247", "W 1.418 1.456 17.084", "C 0.000 1.456 18.766", "W 1.418 0.000 19.605", "C 0.000 0.000 21.288", "W 1.418 1.456 22.129"]}}, "free_path": "It leapt 1.5 Å sideways between two points, past a ridge that wasn't calculated, so it gives no barrier.", "perfect_crystal_r2SCAN": {"space_group": "P-6m2 (187)", "unstrained_cell_to_which_the_indices_refer": {"a_ang": 2.913, "b_ang": 2.913, "c_ang": 2.836, "alpha": 90.0, "beta": 90.0, "gamma": 120.0}, "bulk_modulus_at_fixed_shape_and_sites_GPa": 404, "atoms": [{"element": "C", "neighbours_ang": "6 W at 2.200", "bader_charge_e": -1.49}, {"element": "W", "neighbours_ang": "6 C at 2.200", "bader_charge_e": 1.49}]}, "run_times": ["r²SCAN relaxation of the perfect crystal, in the DFT code (2 atoms): 21 s on 8 vCPUs (AMD EPYC).", "a search of paths of slip on the learned potential PET-MAD (10 atoms): 43 s on 16 vCPUs (AMD EPYC).", "r²SCAN single points of the perfect crystal, in the DFT code (18 atoms): 289 s on 8 vCPUs (AMD EPYC 9755).", "r²SCAN relaxations and single points along a slip, in the DFT code, 3 runs (18 atoms): 291 to 1,672 s each on 16 vCPUs (AMD EPYC).", "PBEsol search for the perfect crystal's volume, in the DFT code (2 atoms): 9 s on 8 vCPUs (AMD EPYC).", "PBEsol single points on r²SCAN's structures, in the DFT code (18 atoms): 345 s on 16 vCPUs (Intel Xeon).", "RPBE search for the perfect crystal's volume, in the DFT code (2 atoms): 9 s on 8 vCPUs (AMD EPYC).", "RPBE single points on r²SCAN's structures, in the DFT code (18 atoms): 620 s on 16 vCPUs (Intel Xeon).", "LDA search for the perfect crystal's volume, in the DFT code (2 atoms): 8 s on 8 vCPUs (AMD EPYC).", "LDA single points on r²SCAN's structures, in the DFT code (18 atoms): 317 s on 16 vCPUs (Intel Xeon)."]}